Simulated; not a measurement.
{"reaction": "SiHCl3 + HBr → SiHBrCl2 + HCl", "what": "Protolysis in the gas: the Br of HBr takes the place of Cl on Si, and that leaves with its H.", "about": "One reaction of two uncharged molecules in the gas. The first is a precursor for atomic layer or chemical vapour deposition, a fragment of one or the product of its earlier exchanges, and the other a co-reactant, etchant, by-product or radical that it may meet. Such reactions run where doses overlap, and are only analogues of those on a surface. The reaction was listed by rule, so the same pair may react faster in another way, and its molecules may never have been made. Each is taken as a monomer, though some, such as BH3 and many of Al's, dimerise. Formulas show which atoms are joined, and no multiple bonds.", "method": {"program": "PySCF 2.15.1, in Gaussian basis sets with density fitting. Elements beyond Kr have scalar-relativistic core potentials, and lighter ones no relativity.", "search": "The learned potential OrbMol-v2 searched each molecule's shapes, conformers and spins. It sought the path from random guesses with the bonds half made, and by drawing the free molecules together, and followed each saddle down on both sides. Isomers of one complex are taken to interconvert freely.", "structures": "The lowest few forms of each molecule and the lowest path's saddles were relaxed in ωB97X-D3(BJ), in def2-TZVP with def2-SVP on C and H. So were that path's intermediates, and the reactants' complex and the deepest one where the potential binds them by over 34 kJ/mol, in one whole spin. That functional also gave the harmonic vibrations (by finite differences), the dipoles, the Mayer bond orders and the Hirshfeld charges, whose free atoms are spherical, spin-restricted Hartree–Fock ones.", "energies": "Single points on those structures in def2-TZVPD, with no counterpoise correction. ωB97M-V is the main method, and each molecule has the spin that is lowest in it. Open shells are unrestricted, and so is a singlet saddle, pair's complex or molecule with a partly filled d shell, where ωB97X-D3(BJ) finds that lower. Those states were tested for stability only in that functional, from which the others start. The d⁰ molecules of Cr, Ru and Os were tested too, unless a doubt says otherwise, but are taken as open shells only where all four functionals prefer that by 8 kJ/mol or more, since exact exchange favours it. Other singlet molecules are restricted and untested. r²SCAN has no exact exchange, and usually puts barriers too low. Spin–orbit coupling is left out, but for the levels of free O, OH and halogen atoms, which are from separate first-order PBE0 runs in our DFT code.", "CCSD(T)": "On restricted Hartree–Fock orbitals with a frozen core, in def2-TZVPP, plus MP2's change on going to def2-QZVPP. It isn't extrapolated to a complete basis. Transition metals' outer s and p shells, and the d shells of Ga to Br and In to I, are correlated in these valence bases with no counterpoise correction, which overbinds their saddles and complexes (by up to 26 kJ/mol, or 39%, in a few tests in MP2).", "thermal_terms": "Ideal gases at 1 bar, of rigid rotors with unscaled harmonic vibrations, each in one conformer. The entropy of modes under about 100 cm⁻¹ is damped by Grimme's formula. All the methods share these terms.", "rates": "Transition-state theory from the free reactants over each saddle, with Eckart's tunnelling. That is in series with their meeting, as hard spheres 5 Å across, and with the products' parting, by detailed balance with such a meeting (or for a single product, with its falling apart at kT/h). They're forward rates, in the limit of high pressure, with any complex in a steady state. An error of 10 kJ/mol changes one eightfold at 300 °C. The shared entropies' error can be tenfold too, and isn't in the spread."}, "known_errors": ["Against measurements on small molecules, ωB97M-V missed three of our five marks. Its reaction enthalpies are off by 7 kJ/mol on average (8%) in 27 cases with no transition metal, which passed, and by 20 (24%) in 14 with one, which missed. Its 16 rates of abstraction are off threefold on average, which passed. Its 12 other rates are off twentyfold, and their changes between like cases by 106%, which missed. The worst are its only two of transition metals: Ti(NMe2)4 with NH3 is ten million times too slow, for no known reason, and Fe(CO)4 with H2, which changes spin, 20,000 times too fast. Its 20 activation energies are off by 7 kJ/mol (42%), which missed. In that order CCSD(T), which lacks that Ti case, is off by 6%, 16%, elevenfold, eightfold and 21%. Four more cases have no calculated rate. Nearly all the rates are of silanes and germanes, and none is of Mo, W, Ru, Rh or Ir, nor of an exchange between centres, a silylation, an addition to an oxo or a transfer of O.", "In 47 random cases with a rate, most of them small, a separate search from other random starts gave one over ten times higher in 1 (2%), by 300,000 times, and over ten times lower in 2.", "DFT refines only the potential's lowest saddle for a stage, unless that fails. "], "molecules": {"SiHCl3": {"spin": "singlet", "reacting_bonds": ["Si–Cl 2.03 Å, order 1.22"], "charges_e": ["Si +0.35"], "dipole_D": 0.83, "symmetry_number": 3}, "HBr": {"spin": "singlet", "reacting_bonds": ["H–Br 1.42 Å, order 0.99"], "dipole_D": 0.95, "symmetry_number": 1}, "SiHBrCl2": {"spin": "singlet", "reacting_bonds": ["Si–Br 2.19 Å, order 1.21"], "charges_e": ["Si +0.33"], "dipole_D": 0.79, "symmetry_number": 1}, "HCl": {"spin": "singlet", "reacting_bonds": ["H–Cl 1.28 Å, order 0.99"], "dipole_D": 1.26, "symmetry_number": 1}}, "reaction_enthalpy_at_298_K_kJ_mol": {"ωB97M-V": 7.2, "PW6B95-D3(BJ)": 6.1, "PBE0-D3(BJ)": 4.9, "r²SCAN-D4": 7.3, "CCSD(T)": 5.7, "range": "2.4 kJ/mol, of values near zero", "signs": "agree"}, "of_which_zero_point_kJ_mol": 0.5, "reaction_entropy_at_298_K_J_mol_K": 8.8, "ωB97M-V_reaction_free_energy_at_1_bar_kJ_mol": {"100 °C": 4.0, "200 °C": 3.1, "300 °C": 2.3, "400 °C": 1.4}, "paths": [{"whole_spin": "singlet", "tries": 192, "path": "The lowest found. A lower one may exist.", "stages": [{"saddle_between": "the reactants' complex and the products' complex, by descents in DFT", "imaginary_mode_cm-1": "414i", "enthalpy_over_the_free_reactants_at_298_K_kJ_mol": {"ωB97M-V": 155.7, "PW6B95-D3(BJ)": 147.5, "PBE0-D3(BJ)": 136.8, "r²SCAN-D4": 137.3, "CCSD(T)": 163.5, "range": "26.7 kJ/mol, 18% of their mean size", "signs": "agree"}, "of_which_zero_point_kJ_mol": -0.5, "entropy_at_298_K_J_mol_K": -133.1, "parting": ["Si–Cl 2.35 Å, order 0.66", "H–Br 1.89 Å, order 0.28"], "forming": ["Si–Br 2.52 Å, order 0.72", "H–Cl 1.40 Å, order 0.68"], "charge_on_the_first_reactants_atoms_e": 0.06, "structure_Å": "Cl 0.00 0.00 0.00; Si 1.73 0.81 0.67; H 2.64 1.45 -0.28; Cl 1.08 2.54 1.62; Cl 2.08 -0.06 2.82; Br 3.07 -1.28 0.22; H 2.69 -1.07 2.06"}]}], "rates": {"°C": [100, 200, 300, 400], "log10_rate_constant_cm3_per_molecule_and_s": {"ωB97M-V": [-35.2, -30.4, -27.3, -25.1], "PW6B95-D3(BJ)": [-34.0, -29.5, -26.5, -24.4], "PBE0-D3(BJ)": [-32.5, -28.3, -25.6, -23.6], "r²SCAN-D4": [-32.6, -28.4, -25.6, -23.6], "CCSD(T)": [-36.2, -31.3, -28.0, -25.7], "range": [3.7, 3.0, 2.4, 2.1]}, "ωB97M-V_log10_chance_per_collision": [-25.6, -20.9, -17.9, -15.7], "ωB97M-V_limited_at_300_°C_by": "a saddle", "ωB97M-V_tunnelling_factor_at_the_highest_saddle": [1.1, 1.1, 1.0, 1.0]}, "run_times": ["search over shapes, conformers and spins, with the learned potential OrbMol-v2, 4 runs (2 to 5 atoms): 10 to 15 s each on 4 vCPUs (AMD EPYC).", "ωB97X-D3(BJ) relaxations and vibrations, and single points in four functionals, in PySCF, 2 runs (5 atoms): 83 to 123 s each on 8 vCPUs (AMD EPYC, Intel Xeon).", "ωB97X-D3(BJ) relaxations and vibrations, and single points in four functionals, in PySCF, 2 runs (2 atoms): 8 to 10 s each on 4 vCPUs (AMD EPYC).", "search for a reaction's path, with the learned potential OrbMol-v2, 2 runs (7 atoms): 105 to 213 s each on 16 vCPUs (AMD EPYC).", "ωB97X-D3(BJ) saddle search and vibrations, and single points in four functionals, in PySCF (7 atoms): 1,512 s on 8 vCPUs (AMD EPYC).", "CCSD(T) in a triple-zeta basis, and MP2 in that and a quadruple-zeta one, in PySCF, 2 runs (5 to 7 atoms): 159 to 419 s each on 8 vCPUs (AMD EPYC, Intel Xeon).", "CCSD(T) in a triple-zeta basis, and MP2 in that and a quadruple-zeta one, in PySCF, 3 runs (2 to 5 atoms): 4 to 143 s each on 4 vCPUs (AMD EPYC)."]}